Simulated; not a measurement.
{"film": "amorphous In–Ga–Zn oxide (In:Ga:Zn = 4:2:3)", "defect": "one H in an oxygen vacancy", "series": "Single H atoms in oxygen vacancies in amorphous In–Ga–Zn oxide (In:Ga:Zn = 4:2:3), from site to site", "method": "Plane-wave PAW DFT in our DFT code, at the one k-point (¼, ¼, ¼) and at the film's own fixed lattice. r²SCAN found the structures, with the middle of a smooth cutoff at 330 eV in the searches and then at 540 eV. HSE06, DD-PBE0 and HISS are single points at those structures, at 510 eV. DD-PBE0 has 1/ε∞ = 0.267 of exact exchange, by the film's calculated ε∞, and HISS is a double range-separated hybrid. An even number of electrons was relaxed without spin, and then tested for a lower magnetic state in r²SCAN, but in the hybrids only at saddles with a narrow gap. \"HSE06, relaxed\" is no single point, but has each structure converged again in HSE06. At each charge DFT relaxed starting structures about the site, and for a full shell that stayed there a learned potential proposed more. The lowest form at the site was taken, which needn't be the lowest in the cell. Where hops were searched, it then settled, step by step, into any lower minimum that it reaches with its electrons kept, either over less than 0.2 eV or, if that minimum is no hop away, by a way no higher than its lowest hop. Values are for the settled form unless they say otherwise. Only forms with the H on metal were searched, and a hydroxyl beside trapped electrons may lie lower. Further electrons count as the defect's if a metal within 4.2 Å of the H has a good share of them, so their trap may be a new bond beside it. Some starts at −1 moved metals or an O by 1 to 3 Å to make room for one, and how fast such a form arises is unknown. The learned potential followed up only the first round of those starts, and only where that gave a new or lower form. A hop moves an O or H by over 1.5 Å to another site, or changes what an H is bonded to. It keeps any trapped electrons at every minimum and saddle on its way, and in r²SCAN has a barrier back of at least 0.15 eV. Its barrier is r²SCAN's highest saddle over the start, with no zero-point energy or correction for images. Where it has several, those within 0.1 eV of that one were tested too, and some lower ones, as where its prefactor is large. Its rate adds the waiting time over any of them that lengthens the wait by a quarter or more in some method. An untested one may still be the slowest. A rate is along that one way, and counts no time in any minimum but the start. A hop's end may fall further. A single hop may be undone, so these aren't the activation energies of diffusion. Climbing-image nudged elastic bands (NEBs) ran towards the likeliest neighbouring minima. A saddle was sought at each hump, and any that converged was relaxed down both sides, until saddles, or NEBs with no hump, joined the two ends, or a few rounds had run. The lowest hops found are given, with each sort of end in turn. Rates are from harmonic transition-state theory with quantum modes and no thermal expansion, times Skodje and Truhlar's tunnelling factor for a parabolic barrier. A prefactor is one saddle's rate divided by exp(−barrier/kT), so it includes the zero-point energy, which the barrier leaves out. Every method's rate has r²SCAN's prefactor, in which any other mode within 15 cm⁻¹ of zero counts as 15. The modes are the whole cell's, at the lower cutoff. Structures and charges are r²SCAN's. In, Ga and Zn count as bonded to O within 2.65, 2.35 and 2.5 Å, and to H within 2.45, 2.2 and 2.25. A bond to O is broken or made if it passes that by 0.15 Å on both sides. Coordinates are in Å from the O, the vacant site, the H or the middle of two H.", "film's_making": "The film is modelled by 6 cubic, periodic and stoichiometric cells of 168 atoms, with no surface and no hydrogen of their own. A learned potential cooled each from a melt, at 10 K/ps from 1,900 to 700 K, at no pressure. 2 more of this film's cells were dropped for beginning to crystallise. r²SCAN relaxed the cells to zero pressure, though a cube keeps a shear stress of about 1 GPa, and aged them: it put a vacancy (neutral, and +2) or a proton at each O, or a hydride beside each metal atom, relaxed, undid that and relaxed again, and kept any form that was over 0.04 eV lower with no O–O or metal–metal bond. A wider search can still find lower ones. A sputtered or ALD film isn't made so, and its structure may differ.", "known_errors": "At 34 sites r²SCAN's search was repeated with twice the effort and another seed. Of their 50 lowest barriers, 37 stayed within 0.05 eV. The rest moved by a median of 24%, and three several-fold, mostly as the defect began in another form. At the full cutoff and with opposite finite differences, 12 hops' r²SCAN prefactors moved by 0.08 of a decade (root mean square; 20%), but the harmonic approximation itself wasn't tested. Converged again in cells eight times as large, in r²SCAN at the lower cutoff, 61 barriers moved by 0.10 eV (root mean square; 12% of their mean), and most where the defect rearranges the film widely. Nine more had saddles whose filled level lay over r²SCAN's conduction edge or within 0.3 eV of it, and at least four of those ionised. Even with their electrons kept at the defect, the nine fell by 25% on average (17% in HSE06 at those structures), and two by over 75%. At the same structures, 31 r²SCAN barriers differed in VASP by 0.05 eV (root mean square; 6%). Against the RPA at the same structures, 36 barriers of defects with H were on average 12% lower in r²SCAN, and 7 to 8% in HSE06 and DD-PBE0, while HISS's scattered by 12%. For 24 of bare vacancies, the root mean square difference was 5% in HSE06 and DD-PBE0, 10% in r²SCAN and 14% in HISS.", "lab_check": "We found no measured barrier or rate that is known to be this defect's, so these values are unchecked. Models of films' anneals and transistors' drift that were built on like calculations have missed their tests against measurements.", "cell": {"atoms": "In32 Ga16 Zn24 O96", "side_Å": 12.83, "film's_density_g/cm³": 6.04}, "site": "cell 1, site 121 (In2Ga2), an O that was chosen at random, apart from its cell's others", "charges": [{"charge": "+1", "start": {"vacant_O_site_in_the_perfect_film": {"its_metals_(and_how_many_O_each_has)": "Ga at 1.89 Å (4 O), Ga at 1.92 Å (5 O), In at 2.29 Å (5 O), In at 2.30 Å (6 O)", "Bader_charge_e": -1.32, "electron's_potential_energy_over_the_mean_at_O_eV": -0.45}, "hydrogen_is": "H on metal", "hydrogen": [{"nearest_O_Å": 2.367, "its_metals": "Ga at 1.64 Å (3 O), Ga at 1.98 Å (4 O)", "Bader_charge_e": -0.48}]}, "search": "36 relaxations at neighbouring places, 25 NEBs and 33 saddles", "ionising": "It can give electrons to the conduction band, as it becomes a hydroxyl. In r²SCAN the lowest such way found has its top 1.29 eV over the start. That is only an upper bound, and has no rate, since the band lies well over its true edge at this k-point.", "hops": [{"hop": "from H on metal to a hydroxyl", "saddles_on_the_way": 2, "H_moves_Å": [1.77], "film's_change": {"furthest_move": "O by 0.80 Å", "move_over_0.5_Å": "2 O and 2 Zn", "bonds_broken": "1 Zn–O", "bonds_made": "1 Ga–O and 2 Zn–O"}, "saddle": {"its_unstable_mode_moves_most": "H", "hydrogen": [{"nearest_O_Å": 1.328, "next_O_Å": 2.7, "between_those_O_Å": 3.27, "nearest_O's_metals": "In at 2.14 Å (5 O), In at 2.14 Å (5 O), In at 2.24 Å (6 O)", "its_metals": "Ga at 1.72 Å (3 O)", "Bader_charge_e": 0.05}], "atoms_within_3.5_Å_of_the_moving_H_xyz": "H 0.00 0.00 0.00; O -0.41 -0.87 0.91; Ga -0.12 0.57 -1.62; In 1.42 -1.96 0.68; In -2.18 -1.42 -0.17; O -1.78 -0.29 -2.00; O 0.93 1.90 1.75; In -0.15 0.27 2.82; O 2.89 -0.60 -0.03; Zn 0.59 2.92 0.12; O -0.32 2.39 -1.85; O 1.38 -0.02 -2.71; O 1.85 -0.69 2.58; Ga 2.92 0.76 -1.50; In 2.84 0.91 1.79", "imaginary_wavenumber_cm⁻¹": 1142}, "end": {"hydrogen_is": "a hydroxyl", "hydrogen": [{"nearest_O_Å": 1.013, "next_O_Å": 2.66, "between_those_O_Å": 3.16, "nearest_O's_metals": "In at 2.20 Å (5 O), In at 2.21 Å (5 O), In at 2.32 Å (6 O)", "Bader_charge_e": 0.45}], "trapped_electrons": {"of_the_highest_filled_level": "Ga with 3 O has 18% (and gains 0.72 e)"}}, "end_over_the_start_eV": {"r²SCAN": 0.56, "HSE06": 0.7, "DD-PBE0": 0.78, "HISS": 1.24, "HSE06, relaxed": 0.68}, "barrier_eV": {"r²SCAN": 0.79, "HSE06": 0.95, "DD-PBE0": 1.01, "HISS": 1.37, "HSE06, relaxed": 0.95}, "barrier's_range_across_methods": {"eV": 0.58, "percent_of_their_mean": 57}, "zero-point_change_eV": -0.14, "rates": {"100 °C": {"prefactor_THz": 1600.0, "log10_of_the_rate_per_second": {"r²SCAN": 4.6, "HSE06": 2.3, "DD-PBE0": 1.6, "HISS": -3.3, "HSE06, relaxed": 2.4}, "range_in_decades": 7.9, "H's_rate_over_D's": 2.4}, "250 °C": {"prefactor_THz": 570.0, "log10_of_the_rate_per_second": {"r²SCAN": 7.2, "HSE06": 5.6, "DD-PBE0": 5.1, "HISS": 1.6, "HSE06, relaxed": 5.6}, "range_in_decades": 5.6, "H's_rate_over_D's": 1.9}, "400 °C": {"prefactor_THz": 360.0, "log10_of_the_rate_per_second": {"r²SCAN": 8.7, "HSE06": 7.4, "DD-PBE0": 7.0, "HISS": 4.3, "HSE06, relaxed": 7.5}, "range_in_decades": 4.4, "H's_rate_over_D's": 1.7}}, "notes": ["At the end, in r²SCAN, the highest filled level lies over the conduction edge or within 0.3 eV of it, so in a larger cell the band may take its electrons."]}, {"hop": "H moves among the metals", "saddles_on_the_way": 2, "H_moves_Å": [3.41], "film's_change": {"furthest_move": "O by 1.79 Å", "move_over_0.5_Å": "1 O, 1 Ga and 2 Zn", "bonds_broken": "2 Zn–O", "bonds_made": "2 Ga–O and 2 Zn–O"}, "saddle": {"its_unstable_mode_moves_most": "H", "hydrogen": [{"nearest_O_Å": 2.15, "its_metals": "In at 1.81 Å (5 O)", "Bader_charge_e": -0.4}], "atoms_within_3.5_Å_of_the_moving_H_xyz": "H 0.00 0.00 0.00; In 0.85 1.53 -0.46; O -2.12 -0.17 0.32; Ga 1.47 -1.62 0.53; O 1.92 -0.58 -1.09; Zn -1.09 0.61 2.00; O 1.58 -0.33 1.92; O -0.18 -2.46 -0.53; O -0.05 2.11 1.42; Ga -1.81 -1.96 0.34; Zn 0.79 -1.75 -2.25; O -1.18 2.35 -1.40; In -2.65 0.84 -1.76; O 1.37 2.02 -2.51", "imaginary_wavenumber_cm⁻¹": 144}, "end": {"hydrogen_is": "H on metal", "hydrogen": [{"nearest_O_Å": 2.611, "its_metals": "Zn at 1.62 Å (3 O), In at 2.13 Å (5 O)", "Bader_charge_e": -0.42}]}, "end_over_the_start_eV": {"r²SCAN": -0.47, "HSE06": -0.37, "DD-PBE0": -0.36, "HISS": -0.27, "HSE06, relaxed": -0.37}, "barrier_eV": {"r²SCAN": 1.41, "HSE06": 1.49, "DD-PBE0": 1.52, "HISS": 1.8, "HSE06, relaxed": 1.49}, "barrier's_range_across_methods": {"eV": 0.39, "percent_of_their_mean": 25}, "zero-point_change_eV": -0.08, "rates": {"100 °C": {"prefactor_THz": 22.0, "log10_of_the_rate_per_second": {"r²SCAN": -5.7, "HSE06": -6.8, "DD-PBE0": -7.1, "HISS": -10.9, "HSE06, relaxed": -6.8}, "range_in_decades": 5.3, "H's_rate_over_D's": 1.2}, "250 °C": {"prefactor_THz": 15.0, "log10_of_the_rate_per_second": {"r²SCAN": -0.4, "HSE06": -1.2, "DD-PBE0": -1.4, "HISS": -4.1, "HSE06, relaxed": -1.2}, "range_in_decades": 3.8, "H's_rate_over_D's": 1.2}, "400 °C": {"prefactor_THz": 13.0, "log10_of_the_rate_per_second": {"r²SCAN": 2.6, "HSE06": 2.0, "DD-PBE0": 1.8, "HISS": -0.4, "HSE06, relaxed": 1.9}, "range_in_decades": 2.9, "H's_rate_over_D's": 1.1}}}, {"hop": "from H on metal to a hydroxyl", "saddles_on_the_way": 2, "H_moves_Å": [2.61], "film's_change": {"furthest_move": "Zn by 0.88 Å", "move_over_0.5_Å": "1 Zn, 1 Ga and 1 O", "bonds_broken": "1 Ga–O and 1 Zn–O", "bonds_made": "1 In–O and 1 Zn–O"}, "saddle": {"its_unstable_mode_moves_most": "H", "hydrogen": [{"nearest_O_Å": 1.386, "next_O_Å": 2.56, "between_those_O_Å": 2.87, "nearest_O's_metals": "Zn at 1.97 Å (4 O), In at 2.11 Å (4 O), In at 2.20 Å (5 O)", "its_metals": "Ga at 1.75 Å (3 O)", "Bader_charge_e": -0.04}], "atoms_within_3.5_Å_of_the_moving_H_xyz": "H 0.00 0.00 0.00; O 0.72 -0.61 1.01; Ga 0.74 1.26 -0.97; In -0.88 -1.97 1.24; Ga -2.04 0.67 -1.26; O 1.18 2.19 0.61; In 0.80 1.07 2.44; O 2.35 0.36 -1.47; O -2.37 -0.55 1.47; O -1.18 0.02 -2.75; Zn 2.51 -1.44 1.06; In -0.64 -1.98 -2.37; O -0.90 -3.16 -0.46; O 1.32 -2.47 -1.79; O -1.10 2.09 2.37; O 0.52 2.41 -2.38", "imaginary_wavenumber_cm⁻¹": 1290}, "end": {"hydrogen_is": "a hydroxyl", "hydrogen": [{"nearest_O_Å": 0.978, "next_O_Å": 1.88, "between_those_O_Å": 2.81, "nearest_O's_metals": "Zn at 1.95 Å (4 O), In at 2.17 Å (5 O), In at 2.42 Å (6 O)", "Bader_charge_e": 0.59}], "trapped_electrons": {"of_the_highest_filled_level": "Ga with 3 O has 18% (and gains 0.64 e), Ga with 3 O has 16% (and gains 0.53 e)", "closest_of_those_metals": "Ga–Ga at 2.61 Å, against 3.19 in the perfect film"}}, "end_over_the_start_eV": {"r²SCAN": 0.69, "HSE06": 0.65, "DD-PBE0": 0.67, "HISS": 0.83}, "barrier_eV": {"r²SCAN": 1.46, "HSE06": 1.52, "DD-PBE0": 1.56, "HISS": 1.81, "HSE06, relaxed": 1.52}, "barrier's_range_across_methods": {"eV": 0.35, "percent_of_their_mean": 22}, "zero-point_change_eV": -0.11, "rates": {"100 °C": {"prefactor_THz": 4400.0, "log10_of_the_rate_per_second": {"r²SCAN": -4.0, "HSE06": -4.9, "DD-PBE0": -5.4, "HISS": -8.8, "HSE06, relaxed": -4.9}, "range_in_decades": 4.7, "H's_rate_over_D's": 3.9}, "250 °C": {"prefactor_THz": 1200.0, "log10_of_the_rate_per_second": {"r²SCAN": 1.1, "HSE06": 0.5, "DD-PBE0": 0.1, "HISS": -2.3, "HSE06, relaxed": 0.5}, "range_in_decades": 3.4, "H's_rate_over_D's": 2.2}, "400 °C": {"prefactor_THz": 790.0, "log10_of_the_rate_per_second": {"r²SCAN": 4.0, "HSE06": 3.5, "DD-PBE0": 3.2, "HISS": 1.3, "HSE06, relaxed": 3.5}, "range_in_decades": 2.6, "H's_rate_over_D's": 1.8}}, "notes": ["At the end, relaxing in HSE06 led to another structure, with a move of 1.1 Å, so that has no value."]}]}], "note_on_the_runs": "A run of rough relaxations has up to four, with the time of all and the steps of the longest.", "run_times": ["rough r²SCAN relaxations of a search, in our DFT code, 9 runs (168 atoms): 318 to 561 s each on 8 vCPUs (AMD EPYC).", "rough r²SCAN bands, with their saddles and descents, in our DFT code, 25 runs (168 atoms): 105 to 2,541 s each on 8 vCPUs (AMD EPYC, Intel Xeon).", "r²SCAN saddle search and single point, in our DFT code, 4 runs (168 atoms): 290 to 331 s each on 8 vCPUs (AMD EPYC).", "single points in HSE06, DD-PBE0, HISS, with the search for lower states, in our DFT code, 6 runs (168 atoms): 37 to 106 s each on one H200.", "HSE06 saddle search and single point, in our DFT code, 3 runs (168 atoms): 28 to 31 s each on one H200.", "r²SCAN relaxation and single point, in our DFT code, 3 runs (168 atoms): 236 to 519 s each on 8 vCPUs (AMD EPYC).", "HSE06 relaxation and single point, in our DFT code, 3 runs (168 atoms): 22 to 37 s each on one H200.", "the whole cell's rough r²SCAN force constants, by finite differences, in our DFT code, 4 runs (168 atoms): 174 to 197 s each on one H200."]}